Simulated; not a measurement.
{"formula": "RaGd2Si3O10", "space_group": "P2_1/m", "property": "magnetic ground state among collinear orders", "method": {"name": "r²SCAN", "program": "dft", "known_error": "On compounds whose moments are Gd's in our tests, it told rightly whether a magnet has a net moment or is an antiferromagnet in 74 of 88, and gave a net moment to 14 of the 68 antiferromagnets."}, "notes": ["The moments are spins alone, and a site's is that within a sphere whose radius is about 0.4 of its atom's shortest bond.", "The values with spin–orbit coupling rest on a further run, with no atom moved and the spins started along c. All the others leave it out.", "Nearly all the compounds of Ra from which the hull is built are copies of like elements' compounds, so a missing competing phase is likelier than usual.", "The gap in r²SCAN is typically 20 to 30% too narrow, by our tests.", "With spin–orbit coupling a gap in r²SCAN is usually too narrow, so it needn't be nearer the real one than the gap without."], "caution": "Some of these results are doubtful; see the notes after them.", "values": {"magnetic_order": "antiferromagnetic", "kind_of_order_is_decided_in_this_method": true, "net_moment_μB_per_formula_unit": 0.0, "site_moments_μB": {"Gd": [6.84, -6.84]}, "with_spin_orbit": {"sizes_of_spin_moments_μB": {"Gd": 6.81}}, "without_it_on_the_same_k_points": {"sizes_of_spin_moments_μB": {"Gd": 6.84}}, "list_of_orders": [{"order": "the ground state's order (spins opposed in all of the Gd–Gd pairs at 3.62 Å, all at 3.77 Å and 1/3 at 5.44 Å)", "energy_meV_per_magnetic_atom": -1.3}, {"order": "spins opposed in all of the Gd–Gd pairs at 3.62 Å, all at 3.77 Å and none at 5.44 Å", "energy_meV_per_magnetic_atom": -1.3}, {"order": "spins opposed in all of the Gd–Gd pairs at 3.62 Å, all at 3.77 Å and 2/3 at 5.44 Å", "energy_meV_per_magnetic_atom": -1.3}, {"order": "spins opposed in all of the Gd–Gd pairs at 3.62 Å, all at 3.77 Å and all at 5.44 Å", "energy_meV_per_magnetic_atom": -1.2}, {"order": "parallel spins", "energy_meV_per_magnetic_atom": 0}]}, "structure": {"cell": {"a": 5.442, "b": 12.425, "c": 6.972, "beta": 106.86}, "sites": [["Ra", "2e", 0.2385, 0.25, 0.4704], ["Gd", "4f", 0.1538, 0.5984, 0.1875], ["Si", "2e", 0.4199, 0.25, 0.0033], ["Si", "4f", 0.3076, 0.5643, 0.7207], ["O", "2e", 0.1277, 0.25, 0.8583], ["O", "2e", 0.6283, 0.25, 0.8795], ["O", "4f", 0.0977, 0.5552, 0.8479], ["O", "4f", 0.1781, 0.6244, 0.5103], ["O", "4f", 0.4327, 0.0506, 0.6998], ["O", "4f", 0.4532, 0.1441, 0.1497]], "relaxed_in": "r²SCAN", "starting_structure": "a guess, made by putting other elements into another crystal's structure, with its cell estimated from like compounds, by learned potentials and a fit to DFT's volumes"}, "ground_state": {"method": "r²SCAN", "program": "dft", "energy_above_hull_meV_per_atom": 0}, "notes_on_the_results": {"notes": ["By their coarse meshes of k-points, the list's energies can be several meV off.", "Spins are opposed in all of the Gd–Gd pairs at 3.62 Å and in all at 3.77 Å. The spins form alternating (010) layers, 2.5 to 3.8 Å apart.", "This is the lowest state found from 17 collinear starts. The list's distances and energies, per Gd, are from rougher runs with fewer k-points, on the structure relaxed from parallel spins. With the full k-points, and relaxed only where that promised a gain, this state lies 1.3 meV per Gd below parallel spins. Relaxing this order promised next to no gain, so its structure is the one to which the parallel start relaxed. The list leaves out further states, from −1.0 up."]}}